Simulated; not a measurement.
{"series": "Wet etching by HF₂⁻, with 3 further water molecules: SiR with three bridges to the cage Si₄O₆", "what_changes": "the group R on the centre", "about": "These values are gathered from the members' own records, and the series may have further members that aren't given here. A pair of members is compared in the methods that have both. The methods disagree on it if two put it in opposite orders, each by more than any stated margin, and it's otherwise too close to tell if one is within that margin. Signs are counted likewise. A percentage is null where the mean size is within the margin. Agreement between methods doesn't show that they're right.", "quantities": [{"quantity": "the free-energy barrier at 25 °C, in kJ/mol, as the largest rise from the separate reactants, their complex or an intermediate", "methods_and_checks": ["Each cluster is a free molecule, whose name gives the bond that breaks after a dash, or as atoms 1 and 2 of its SMILES, and one step's rate isn't a film's etch rate. The functionals' values are def2-TZVPD single points by PySCF 2.15.1, in SMD water unless another continuum is named, on B3LYP-D4's structures, which a learned potential proposed, and with B3LYP-D4's vibrations. Any CCSD(T) is Psi4 1.11's DLPNO, with MP2's correction to the basis limit and ωB97M-V's solvation. The separate reactants are the cluster alone, and the etchant with its waters, each at 1 mol/L but for water, which is pure. Every method's barrier is along the path whose top is the lowest found by ωB97M-V, though it may start from a minimum beside that path, and every method's highest free energy is on that same path, which needn't be the lowest by the other methods. These calculations missed their check against measurements. ωB97M-V's barriers are 13 kJ/mol (17%) off on average for molecules in water, and order 49 of 53 clearly different pairs rightly, but its differences are about as far off as the measured ones are large. Against films' etch rates it's 27 kJ/mol (30%) off for Si, Ge and their compounds, and 44 (54%) too low for metals' oxides. It orders only 24 of 35 clear pairs of films rightly, and wrongly makes nitride faster than silica in dilute HF, and Ge slower than Si in H₂O₂."], "members": [{"member": "Si(OH)–O at a corner of the cage Si₄O₆, whose other corners bear H", "note": "Associative.", "ωB97M-V": 38.7, "PBE0-D3(BJ)": 44.6, "r²SCAN-D4": 32.7, "LC-ωPBE-D3(BJ)": 48.7, "ωB97M-V in C-PCM": 38.2}, {"member": "SiF–O at a corner of the cage Si₄O₆, whose other corners bear H", "note": "Associative.", "ωB97M-V": 42.9, "PBE0-D3(BJ)": 44.2, "r²SCAN-D4": 36.6, "LC-ωPBE-D3(BJ)": 48.8, "ωB97M-V in C-PCM": 42.8}, {"member": "SiH–O at a corner of the cage Si₄O₆, whose other corners bear H", "note": "Associative. Its record lists a doubt.", "ωB97M-V": 42.3, "PBE0-D3(BJ)": 39.5, "r²SCAN-D4": 36.2, "LC-ωPBE-D3(BJ)": 44.0, "ωB97M-V in C-PCM": 41.6}, {"member": "Si(CH₃)–O at a corner of the cage Si₄O₆, whose other corners bear H", "note": "Associative.", "ωB97M-V": 54.9, "PBE0-D3(BJ)": 59.9, "r²SCAN-D4": 51.5, "LC-ωPBE-D3(BJ)": 64.2, "ωB97M-V in C-PCM": 55.1}], "agreement": {"margin": 4.0, "all methods": {"on_each_member's_sign": {"agree": 4, "disagree": 0}, "on_each_pair's_order": {"agree": 3, "disagree": 0, "too_close_to_tell": 3}}, "PBE0-D3(BJ) against ωB97M-V": {"on_each_member's_sign": {"agree": 4, "disagree": 0}, "on_each_pair's_order": {"agree": 3, "disagree": 0, "too_close_to_tell": 3}, "mean_difference": 2.35, "mean_absolute_difference_as_percent_of_the_mean_size": 8.4, "mean_absolute_difference_in_changes_between_members_as_percent_of_their_mean_size": 60.6}, "r²SCAN-D4 against ωB97M-V": {"on_each_member's_sign": {"agree": 4, "disagree": 0}, "on_each_pair's_order": {"agree": 3, "disagree": 0, "too_close_to_tell": 3}, "mean_difference": -5.45, "mean_absolute_difference_as_percent_of_the_mean_size": 12.2, "mean_absolute_difference_in_changes_between_members_as_percent_of_their_mean_size": 17.9}, "LC-ωPBE-D3(BJ) against ωB97M-V": {"on_each_member's_sign": {"agree": 4, "disagree": 0}, "on_each_pair's_order": {"agree": 3, "disagree": 0, "too_close_to_tell": 3}, "mean_difference": 6.73, "mean_absolute_difference_as_percent_of_the_mean_size": 15.0, "mean_absolute_difference_in_changes_between_members_as_percent_of_their_mean_size": 57.5}, "ωB97M-V in C-PCM against ωB97M-V": {"on_each_member's_sign": {"agree": 4, "disagree": 0}, "on_each_pair's_order": {"agree": 4, "disagree": 0, "too_close_to_tell": 2}, "mean_difference": -0.275, "mean_absolute_difference_as_percent_of_the_mean_size": 0.8, "mean_absolute_difference_in_changes_between_members_as_percent_of_their_mean_size": 6.3}}}, {"quantity": "the path's highest free energy above the separate reactants at 25 °C, in kJ/mol", "methods_and_checks": ["Each cluster is a free molecule, whose name gives the bond that breaks after a dash, or as atoms 1 and 2 of its SMILES, and one step's rate isn't a film's etch rate. The functionals' values are def2-TZVPD single points by PySCF 2.15.1, in SMD water unless another continuum is named, on B3LYP-D4's structures, which a learned potential proposed, and with B3LYP-D4's vibrations. Any CCSD(T) is Psi4 1.11's DLPNO, with MP2's correction to the basis limit and ωB97M-V's solvation. The separate reactants are the cluster alone, and the etchant with its waters, each at 1 mol/L but for water, which is pure. Every method's barrier is along the path whose top is the lowest found by ωB97M-V, though it may start from a minimum beside that path, and every method's highest free energy is on that same path, which needn't be the lowest by the other methods. These calculations missed their check against measurements. ωB97M-V's barriers are 13 kJ/mol (17%) off on average for molecules in water, and order 49 of 53 clearly different pairs rightly, but its differences are about as far off as the measured ones are large. Against films' etch rates it's 27 kJ/mol (30%) off for Si, Ge and their compounds, and 44 (54%) too low for metals' oxides. It orders only 24 of 35 clear pairs of films rightly, and wrongly makes nitride faster than silica in dilute HF, and Ge slower than Si in H₂O₂."], "members": [{"member": "Si(OH)–O at a corner of the cage Si₄O₆, whose other corners bear H", "ωB97M-V": 38.7, "PBE0-D3(BJ)": 44.6, "r²SCAN-D4": 32.7, "LC-ωPBE-D3(BJ)": 48.7, "ωB97M-V in C-PCM": 38.2}, {"member": "SiF–O at a corner of the cage Si₄O₆, whose other corners bear H", "ωB97M-V": 42.9, "PBE0-D3(BJ)": 44.2, "r²SCAN-D4": 36.6, "LC-ωPBE-D3(BJ)": 48.8, "ωB97M-V in C-PCM": 42.8}, {"member": "SiH–O at a corner of the cage Si₄O₆, whose other corners bear H", "ωB97M-V": 42.3, "PBE0-D3(BJ)": 39.5, "r²SCAN-D4": 36.2, "LC-ωPBE-D3(BJ)": 44.0, "ωB97M-V in C-PCM": 41.6}, {"member": "Si(CH₃)–O at a corner of the cage Si₄O₆, whose other corners bear H", "ωB97M-V": 54.9, "PBE0-D3(BJ)": 59.9, "r²SCAN-D4": 51.5, "LC-ωPBE-D3(BJ)": 64.2, "ωB97M-V in C-PCM": 55.1}], "agreement": {"margin": 4.0, "all methods": {"on_each_member's_sign": {"agree": 4, "disagree": 0}, "on_each_pair's_order": {"agree": 3, "disagree": 0, "too_close_to_tell": 3}}, "PBE0-D3(BJ) against ωB97M-V": {"on_each_member's_sign": {"agree": 4, "disagree": 0}, "on_each_pair's_order": {"agree": 3, "disagree": 0, "too_close_to_tell": 3}, "mean_difference": 2.35, "mean_absolute_difference_as_percent_of_the_mean_size": 8.4, "mean_absolute_difference_in_changes_between_members_as_percent_of_their_mean_size": 60.6}, "r²SCAN-D4 against ωB97M-V": {"on_each_member's_sign": {"agree": 4, "disagree": 0}, "on_each_pair's_order": {"agree": 3, "disagree": 0, "too_close_to_tell": 3}, "mean_difference": -5.45, "mean_absolute_difference_as_percent_of_the_mean_size": 12.2, "mean_absolute_difference_in_changes_between_members_as_percent_of_their_mean_size": 17.9}, "LC-ωPBE-D3(BJ) against ωB97M-V": {"on_each_member's_sign": {"agree": 4, "disagree": 0}, "on_each_pair's_order": {"agree": 3, "disagree": 0, "too_close_to_tell": 3}, "mean_difference": 6.73, "mean_absolute_difference_as_percent_of_the_mean_size": 15.0, "mean_absolute_difference_in_changes_between_members_as_percent_of_their_mean_size": 57.5}, "ωB97M-V in C-PCM against ωB97M-V": {"on_each_member's_sign": {"agree": 4, "disagree": 0}, "on_each_pair's_order": {"agree": 4, "disagree": 0, "too_close_to_tell": 2}, "mean_difference": -0.275, "mean_absolute_difference_as_percent_of_the_mean_size": 0.8, "mean_absolute_difference_in_changes_between_members_as_percent_of_their_mean_size": 6.3}}}]}